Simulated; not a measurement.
{"reaction": "RhCp(CO) + HI → RhHCpI(CO)", "what": "Oxidative addition in the gas: the metal inserts into the I–H bond of HI.", "abbreviations": {"Cp": "cyclopentadienyl, C5H5"}, "about": "One reaction of two uncharged molecules in the gas. The first is a precursor for atomic layer or chemical vapour deposition, a fragment of one or the product of its earlier exchanges, and the other a co-reactant, etchant, by-product or radical that it may meet. Such reactions run where doses overlap, and are only analogues of those on a surface. The reaction was listed by rule, so the same pair may react faster in another way, and its molecules may never have been made. Each is taken as a monomer, though some, such as BH3 and many of Al's, dimerise. Formulas show which atoms are joined, and no multiple bonds.", "method": {"program": "PySCF 2.15.1, in Gaussian basis sets with density fitting. Elements beyond Kr have scalar-relativistic core potentials, and lighter ones no relativity.", "search": "The learned potential OrbMol-v2 searched each molecule's shapes, conformers and spins. It sought the path from random guesses with the bonds half made, and by drawing the free molecules together, and followed each saddle down on both sides. Isomers of one complex are taken to interconvert freely.", "structures": "The lowest few forms of each molecule and the lowest path's saddles were relaxed in ωB97X-D3(BJ), in def2-TZVP with def2-SVP on C and H. So were that path's intermediates, and the reactants' complex and the deepest one where the potential binds them by over 34 kJ/mol, in one whole spin. That functional also gave the harmonic vibrations (by finite differences), the dipoles, the Mayer bond orders and the Hirshfeld charges, whose free atoms are spherical, spin-restricted Hartree–Fock ones.", "energies": "Single points on those structures in def2-TZVPD, with no counterpoise correction. ωB97M-V is the main method, and each molecule has the spin that is lowest in it. Open shells are unrestricted, and so is a singlet saddle, pair's complex or molecule with a partly filled d shell, where ωB97X-D3(BJ) finds that lower. Those states were tested for stability only in that functional, from which the others start. The d⁰ molecules of Cr, Ru and Os were tested too, unless a doubt says otherwise, but are taken as open shells only where all four functionals prefer that by 8 kJ/mol or more, since exact exchange favours it. Other singlet molecules are restricted and untested. r²SCAN has no exact exchange, and usually puts barriers too low. Spin–orbit coupling is left out, but for the levels of free O, OH and halogen atoms, which are from separate first-order PBE0 runs in our DFT code.", "CCSD(T)": "On restricted Hartree–Fock orbitals with a frozen core, in def2-TZVPP, plus MP2's change on going to def2-QZVPP. It isn't extrapolated to a complete basis. Transition metals' outer s and p shells, and the d shells of Ga to Br and In to I, are correlated in these valence bases with no counterpoise correction, which overbinds their saddles and complexes (by up to 26 kJ/mol, or 39%, in a few tests in MP2).", "thermal_terms": "Ideal gases at 1 bar, of rigid rotors with unscaled harmonic vibrations, each in one conformer. The entropy of modes under about 100 cm⁻¹ is damped by Grimme's formula. All the methods share these terms.", "rates": "Transition-state theory from the free reactants over each saddle, with Eckart's tunnelling. That is in series with their meeting, as hard spheres 5 Å across, and with the products' parting, by detailed balance with such a meeting (or for a single product, with its falling apart at kT/h). They're forward rates, in the limit of high pressure, with any complex in a steady state. An error of 10 kJ/mol changes one eightfold at 300 °C. The shared entropies' error can be tenfold too, and isn't in the spread."}, "known_errors": ["Against measurements on small molecules, ωB97M-V missed three of our five marks. Its reaction enthalpies are off by 7 kJ/mol on average (8%) in 27 cases with no transition metal, which passed, and by 20 (24%) in 14 with one, which missed. Its 16 rates of abstraction are off threefold on average, which passed. Its 12 other rates are off twentyfold, and their changes between like cases by 106%, which missed. The worst are its only two of transition metals: Ti(NMe2)4 with NH3 is ten million times too slow, for no known reason, and Fe(CO)4 with H2, which changes spin, 20,000 times too fast. Its 20 activation energies are off by 7 kJ/mol (42%), which missed. In that order CCSD(T), which lacks that Ti case, is off by 6%, 16%, elevenfold, eightfold and 21%. Four more cases have no calculated rate. Nearly all the rates are of silanes and germanes, and none is of Mo, W, Ru, Rh or Ir, nor of an exchange between centres, a silylation, an addition to an oxo or a transfer of O.", "In 47 random cases with a rate, most of them small, a separate search from other random starts gave one over ten times higher in 1 (2%), by 300,000 times, and over ten times lower in 2.", "DFT refines only the potential's lowest saddle for a stage, unless that fails. "], "molecules": {"RhCp(CO)": {"spin": "singlet", "other_spins_over_it_kJ_mol": {"triplet": {"ωB97M-V": 2.1, "PW6B95-D3(BJ)": 2.7, "PBE0-D3(BJ)": -0.2, "r²SCAN-D4": -1.4}}, "charges_e": ["Rh +0.22"], "dipole_D": 2.07, "symmetry_number": 1}, "HI": {"spin": "singlet", "reacting_bonds": ["I–H 1.61 Å, order 0.99"], "charges_e": ["I -0.06"], "dipole_D": 0.51, "symmetry_number": 1}, "RhHCpI(CO)": {"spin": "singlet", "reacting_bonds": ["Rh–I 2.60 Å, order 0.91", "Rh–H 1.54 Å, order 0.85"], "charges_e": ["Rh +0.28"], "dipole_D": 5.43, "symmetry_number": 1}}, "the_parted_bond_in_the_product": "I–H 2.84 Å, order 0.03", "reaction_enthalpy_at_298_K_kJ_mol": {"ωB97M-V": -206.5, "PW6B95-D3(BJ)": -203.1, "PBE0-D3(BJ)": -213.8, "r²SCAN-D4": -224.9, "CCSD(T)": -221.2, "range": "21.8 kJ/mol, 10% of their mean size", "signs": "agree"}, "of_which_zero_point_kJ_mol": 15.4, "reaction_entropy_at_298_K_J_mol_K": -154.3, "ωB97M-V_reaction_free_energy_at_1_bar_kJ_mol": {"100 °C": -148.6, "200 °C": -132.6, "300 °C": -116.5, "400 °C": -100.5}, "paths": [{"whole_spin": "singlet", "tries": 80, "path": "The lowest found. A lower one may exist.", "stages": [{"no_barrier": "On the potential the free reactants can fall together into the product with no barrier. ωB97X-D3(BJ) single points at 26 places on that approach, from +5 to -240 kJ/mol over those molecules in their lowest spins, show none over 4 kJ/mol, though one between two of them wouldn't show, and that functional and basis tend to bind more than ωB97M-V does."}], "lowest_complexes_found": [{"what": "the reactants' complex", "enthalpy_over_the_free_reactants_at_298_K_kJ_mol": {"ωB97M-V": -94.3, "PW6B95-D3(BJ)": -95.6, "PBE0-D3(BJ)": -103.1, "r²SCAN-D4": -105.2, "range": "10.9 kJ/mol, 11% of their mean size", "signs": "agree"}, "entropy_at_298_K_J_mol_K": -137.9, "parting": ["I–H 1.62 Å, order 0.94"], "forming": ["Rh–I 2.57 Å, order 0.63", "Rh–H 3.37 Å, order 0.02"], "charge_on_the_first_reactants_atoms_e": -0.16}]}], "rates": {"no_saddle": "The methods enter only by the reaction's free energy, so their agreement says nothing of the rate's error.", "°C": [100, 200, 300, 400], "log10_rate_constant_cm3_per_molecule_and_s": {"hard spheres": [-9.6, -9.5, -9.5, -9.5]}, "ωB97M-V_log10_chance_per_collision": [0.0, 0.0, 0.0, 0.0], "ωB97M-V_limited_at_300_°C_by": "the reactants' meeting, so this is only a ceiling, and the need to line up can make the real rate far lower"}, "doubts": ["A single product has to lose its energy in collisions, so at a reactor's low pressure the rate can be far lower, or the product may fall apart in another way."], "run_times": ["search over shapes, conformers and spins, with the learned potential OrbMol-v2, 3 runs (2 to 15 atoms): 7 to 65 s each on 4 vCPUs (Intel Xeon).", "ωB97X-D3(BJ) relaxations and vibrations, and single points in four functionals, in PySCF, 2 runs (13 to 15 atoms): 1,338 to 1,894 s each on 8 vCPUs (AMD EPYC).", "ωB97X-D3(BJ) relaxations and vibrations, and single points in four functionals, in PySCF (2 atoms): 11 s on 4 vCPUs (AMD EPYC).", "search for a reaction's path, with the learned potential OrbMol-v2 (15 atoms): 219 s on 16 vCPUs (Intel Xeon).", "ωB97X-D3(BJ) single points along a path, in PySCF (15 atoms): 1,053 s on 8 vCPUs (AMD EPYC).", "ωB97X-D3(BJ) relaxation of a complex, its vibrations, and single points in four functionals, in PySCF (15 atoms): 1,668 s on 8 vCPUs (AMD EPYC).", "CCSD(T) in a triple-zeta basis, and MP2 in that and a quadruple-zeta one, in PySCF (13 atoms): 2,704 s on 16 vCPUs (Intel Xeon).", "CCSD(T) in a triple-zeta basis, and MP2 in that and a quadruple-zeta one, in PySCF (2 atoms): 5 s on 4 vCPUs (AMD EPYC).", "CCSD(T) in a triple-zeta basis, and MP2 in that and a quadruple-zeta one, in PySCF (15 atoms): 5,653 s on 32 vCPUs (AMD EPYC)."]}